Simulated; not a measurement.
{"formula": "Bi2CrO6", "space_group": "Aea2", "property": "infrared spectrum", "method": {"name": "r²SCAN, from the harmonic vibrations at Γ and the Born charges", "program": "dft", "known_error": "In our tests of r²SCAN on 200 measured infrared and Raman lines of 41 crystals, half of the frequencies were within 1.6% and nine in ten within 7%, soft ones worst, but no intensity was compared with a measurement."}, "notes": ["By symmetry, the optical modes are 13A2, seen in Raman spectra alone; and 12A1 + 13B1 + 13B2, seen in both Raman and infrared spectra.", "Only a few kinds of bond are examined in naming a mode's motion, so it may also stretch others.", "The lines are at their harmonic, transverse frequencies. Stability away from Γ wasn't calculated. Intensities are areas, averaged over directions and for a mole of the formula as it's written. A relative one has the largest as 100, and is null where symmetry forbids the line. Brackets give the direction of the field that is absorbed. Only the main shares of the kinetic energy are given.", "r²SCAN can greatly overstate the polar distortion of a salt of Pb or Bi, and the frequencies and the static permittivity may then be well off.", "The values leave out spin–orbit coupling.", "The remaining notes are on the crystal's structure and ground state.", "The gap in r²SCAN is typically 20 to 30% too narrow, by our tests."], "caution": "Some of these results are doubtful; see the notes after them.", "structure": {"cell": {"a": 5.766, "b": 15.079, "c": 5.73}, "sites": [["Bi", "8b", 0.0161, 0.1693, 0], ["Cr", "4a", 0, 0, 0.5092], ["O", "8b", 0.1426, 0.0769, 0.6622], ["O", "8b", 0.1708, 0.4399, 0.8475], ["O", "8b", 0.2296, 0.248, 0.2776]], "relaxed_in": "r²SCAN", "starting_structure": "a guess, made by putting other elements into another crystal's structure, and relaxing or resizing it with learned potentials"}, "values": {"infrared_active_lines": 38, "strongest_line_cm-1": 439, "its_intensity_km_per_mol": 1223, "total_intensity_km_per_mol": 10754, "highest_polar_longitudinal_frequency_cm-1": 993, "lines": [{"frequency_cm-1": 39, "symmetry": "A1 (∥ c)", "relative_intensity": 7, "raman_active": true, "kinetic_energy": "Bi 76%, O 23%"}, {"frequency_cm-1": 44, "symmetry": "B1 (∥ a)", "relative_intensity": 10, "raman_active": true, "kinetic_energy": "O 53%, Bi 46%"}, {"frequency_cm-1": 47, "symmetry": "A2", "relative_intensity": null, "raman_active": true, "kinetic_energy": "Bi 91%"}, {"frequency_cm-1": 51, "symmetry": "B2 (∥ b)", "relative_intensity": 2, "raman_active": true, "kinetic_energy": "Bi 82%"}, {"frequency_cm-1": 66, "symmetry": "B1 (∥ a)", "relative_intensity": 44, "raman_active": true, "kinetic_energy": "O 67%, Bi 21%", "motion": "stretches Bi–O"}, {"frequency_cm-1": 69, "symmetry": "A2", "relative_intensity": null, "raman_active": true, "kinetic_energy": "Bi 99%"}, {"frequency_cm-1": 76, "symmetry": "A1 (∥ c)", "relative_intensity": 27, "raman_active": true, "kinetic_energy": "O 81%", "motion": "turns CrO₄ groups"}, {"frequency_cm-1": 82, "symmetry": "B1 (∥ a)", "relative_intensity": 9, "raman_active": true, "kinetic_energy": "O 46%, Bi 35%, Cr 19%"}, {"frequency_cm-1": 82, "symmetry": "A1 (∥ c)", "relative_intensity": 23, "raman_active": true, "kinetic_energy": "O 51%, Cr 25%, Bi 24%", "motion": "shifts CrO₄ groups"}, {"frequency_cm-1": 86, "symmetry": "B2 (∥ b)", "relative_intensity": 4, "raman_active": true, "kinetic_energy": "O 57%, Cr 25%, Bi 18%"}, {"frequency_cm-1": 90, "symmetry": "A2", "relative_intensity": null, "raman_active": true, "kinetic_energy": "Bi 98%"}, {"frequency_cm-1": 108, "symmetry": "B2 (∥ b)", "relative_intensity": 47, "raman_active": true, "kinetic_energy": "O 55%, Cr 24%, Bi 20%", "motion": "shifts CrO₄ groups"}, {"frequency_cm-1": 109, "symmetry": "A2", "relative_intensity": null, "raman_active": true, "kinetic_energy": "O 48%, Cr 44%", "motion": "shifts CrO₄ groups"}, {"frequency_cm-1": 124, "symmetry": "A1 (∥ c)", "relative_intensity": 10, "raman_active": true, "kinetic_energy": "Bi 63%, O 37%"}, {"frequency_cm-1": 134, "symmetry": "B1 (∥ a)", "relative_intensity": 4, "raman_active": true, "kinetic_energy": "O 61%, Bi 37%"}, {"frequency_cm-1": 143, "symmetry": "B2 (∥ b)", "relative_intensity": 0, "raman_active": true, "kinetic_energy": "Bi 90%"}, {"frequency_cm-1": 148, "symmetry": "B1 (∥ a)", "relative_intensity": 0, "raman_active": true, "kinetic_energy": "Bi 77%, O 22%"}, {"frequency_cm-1": 149, "symmetry": "B2 (∥ b)", "relative_intensity": 1, "raman_active": true, "kinetic_energy": "O 79%, Cr 19%", "motion": "turns CrO₄ groups"}, {"frequency_cm-1": 190, "symmetry": "A1 (∥ c)", "relative_intensity": 11, "raman_active": true, "kinetic_energy": "O 50%, Bi 49%"}, {"frequency_cm-1": 192, "symmetry": "B1 (∥ a)", "relative_intensity": 8, "raman_active": true, "kinetic_energy": "O 54%, Cr 45%", "motion": "shifts CrO₄ groups"}, {"frequency_cm-1": 221, "symmetry": "B2 (∥ b)", "relative_intensity": 0, "raman_active": true, "kinetic_energy": "O 88%", "motion": "stretches Bi–O"}, {"frequency_cm-1": 227, "symmetry": "B1 (∥ a)", "relative_intensity": 56, "raman_active": true, "kinetic_energy": "O 88%", "motion": "stretches Bi–O"}, {"frequency_cm-1": 240, "symmetry": "A2", "relative_intensity": null, "raman_active": true, "kinetic_energy": "O 89%"}, {"frequency_cm-1": 247, "symmetry": "B2 (∥ b)", "relative_intensity": 0, "raman_active": true, "kinetic_energy": "O 90%", "motion": "turns CrO₄ groups"}, {"frequency_cm-1": 262, "symmetry": "A2", "relative_intensity": null, "raman_active": true, "kinetic_energy": "O 97%"}, {"frequency_cm-1": 268, "symmetry": "A1 (∥ c)", "relative_intensity": 67, "raman_active": true, "kinetic_energy": "O 95%", "motion": "stretches Bi–O"}, {"frequency_cm-1": 312, "symmetry": "A1 (∥ c)", "relative_intensity": 2, "raman_active": true, "kinetic_energy": "O 99%", "motion": "stretches Bi–O"}, {"frequency_cm-1": 328, "symmetry": "B2 (∥ b)", "relative_intensity": 10, "raman_active": true, "kinetic_energy": "O 95%"}, {"frequency_cm-1": 332, "symmetry": "A2", "relative_intensity": null, "raman_active": true, "kinetic_energy": "O 98%", "motion": "bends CrO₄ groups"}, {"frequency_cm-1": 338, "symmetry": "A1 (∥ c)", "relative_intensity": 7, "raman_active": true, "kinetic_energy": "O 97%", "motion": "stretches Bi–O"}, {"frequency_cm-1": 342, "symmetry": "A2", "relative_intensity": null, "raman_active": true, "kinetic_energy": "O 100%", "motion": "bends CrO₄ groups"}, {"frequency_cm-1": 363, "symmetry": "B1 (∥ a)", "relative_intensity": 0, "raman_active": true, "kinetic_energy": "O 81%, Cr 19%", "motion": "bends CrO₄ groups"}, {"frequency_cm-1": 372, "symmetry": "B1 (∥ a)", "relative_intensity": 34, "raman_active": true, "kinetic_energy": "O 94%", "motion": "stretches Bi–O"}, {"frequency_cm-1": 373, "symmetry": "A2", "relative_intensity": null, "raman_active": true, "kinetic_energy": "O 98%", "motion": "bends CrO₄ groups"}, {"frequency_cm-1": 373, "symmetry": "A1 (∥ c)", "relative_intensity": 0, "raman_active": true, "kinetic_energy": "O 82%, Cr 18%", "motion": "bends CrO₄ groups"}, {"frequency_cm-1": 374, "symmetry": "B2 (∥ b)", "relative_intensity": 9, "raman_active": true, "kinetic_energy": "O 97%", "motion": "stretches Bi–O"}, {"frequency_cm-1": 398, "symmetry": "B2 (∥ b)", "relative_intensity": 0, "raman_active": true, "kinetic_energy": "O 80%, Cr 20%", "motion": "bends CrO₄ groups"}, {"frequency_cm-1": 400, "symmetry": "A2", "relative_intensity": null, "raman_active": true, "kinetic_energy": "O 99%", "motion": "stretches Bi–O"}, {"frequency_cm-1": 439, "symmetry": "B2 (∥ b)", "relative_intensity": 100, "raman_active": true, "kinetic_energy": "O 93%", "motion": "stretches Bi–O"}, {"frequency_cm-1": 443, "symmetry": "A1 (∥ c)", "relative_intensity": 0, "raman_active": true, "kinetic_energy": "O 100%", "motion": "bends CrO₄ groups"}, {"frequency_cm-1": 466, "symmetry": "B1 (∥ a)", "relative_intensity": 0, "raman_active": true, "kinetic_energy": "O 85%", "motion": "bends CrO₄ groups"}, {"frequency_cm-1": 482, "symmetry": "B1 (∥ a)", "relative_intensity": 0, "raman_active": true, "kinetic_energy": "O 99%", "motion": "stretches Bi–O"}, {"frequency_cm-1": 486, "symmetry": "A2", "relative_intensity": null, "raman_active": true, "kinetic_energy": "O 99%", "motion": "stretches Bi–O"}, {"frequency_cm-1": 794, "symmetry": "B1 (∥ a)", "relative_intensity": 67, "raman_active": true, "kinetic_energy": "O 65%, Cr 35%", "motion": "stretches Cr–O antisymmetrically"}, {"frequency_cm-1": 811, "symmetry": "A1 (∥ c)", "relative_intensity": 85, "raman_active": true, "kinetic_energy": "O 77%, Cr 23%", "motion": "stretches Cr–O antisymmetrically"}, {"frequency_cm-1": 834, "symmetry": "A2", "relative_intensity": null, "raman_active": true, "kinetic_energy": "O 79%, Cr 21%", "motion": "stretches Cr–O"}, {"frequency_cm-1": 838, "symmetry": "B2 (∥ b)", "relative_intensity": 69, "raman_active": true, "kinetic_energy": "O 62%, Cr 37%", "motion": "stretches Cr–O antisymmetrically"}, {"frequency_cm-1": 884, "symmetry": "B1 (∥ a)", "relative_intensity": 40, "raman_active": true, "kinetic_energy": "O 67%, Cr 33%", "motion": "stretches Cr–O antisymmetrically"}, {"frequency_cm-1": 888, "symmetry": "A1 (∥ c)", "relative_intensity": 27, "raman_active": true, "kinetic_energy": "O 91%", "motion": "stretches Cr–O"}, {"frequency_cm-1": 918, "symmetry": "A2", "relative_intensity": null, "raman_active": true, "kinetic_energy": "O 84%, Cr 16%", "motion": "stretches Cr–O"}, {"frequency_cm-1": 940, "symmetry": "B2 (∥ b)", "relative_intensity": 95, "raman_active": true, "kinetic_energy": "O 64%, Cr 36%", "motion": "stretches Cr–O antisymmetrically"}]}, "ground_state": {"method": "r²SCAN", "program": "dft", "energy_above_hull_meV_per_atom": 24, "magnetic_order": "none"}, "notes_on_the_results": {"notes": ["The second strongest line, at 940 cm⁻¹, is 95% as strong as the strongest, so a small error could make them change places.", "The Born charges, as means over directions and each element's atoms, are 5.06 for Bi, 4.55 for Cr and −2.44 for O. A line's dipole needn't follow from the mean Born charges, since their principal values run from −4.75 to −0.56 for O."]}, "run_times": {"this_property": ["r²SCAN DFPT Γ-point phonons, permittivity and Born charges with their ground state (18 atoms, 75 k-points, further k-points of its own for the field's response): 87 s on 16 vCPUs (Intel Xeon).", "r²SCAN DFPT Γ-point phonons with their ground state (18 atoms, 240 k-points): 3.0 min on 16 vCPUs (Intel Xeon).", "Together these used 72 vCPU-minutes."]}}